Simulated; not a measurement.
{"material": "Pm-3m CoAl(110) on P-4m2 Ga₂AsP(100) [zincblende (110)]", "family": "metals on semiconductors and insulators", "design": {"substrate": "Ga2AsP", "film": "CoAl", "fit": 1}, "method": "One abrupt interface between two stoichiometric slabs in vacuum, at 0 K, with the film strained to the substrate. Indices are on the axes of each space group's standard setting. Each crystal was relaxed beforehand in r²SCAN+rVV10 in VASP. The learned potential PET-MAD ranked its faces and endings, and with D3 chose the arrangement, and but for magnetic metals and some other magnets set the film's thinning and inner displacements and each slab's far face, which DFT holds as they are. r²SCAN+rVV10 in our DFT code (PAW, 480 eV, dipole correction) relaxed up to 6 Å on each side of the interface, and the same atoms of each slab alone, for up to three pairs of endings. The values are those of the pair with the highest work of separation less the cost of its two cuts, which is the potential's less what the bare slabs gain in DFT. Band edges are those of the unstrained bulk crystals in HSE06, plus any spin–orbit shift from r²SCAN in VASP, lined up by the atoms' potentials in each slab's middle, and followed to the interface along any field there.", "check_against_measurements": {"summary": "The barriers were compared with published measurements on 249 pairs, whatever face was measured and with a pair's two barriers related by its measured gap, and were 0.45 eV off for electrons and 0.53 for holes (root mean square), with the largest misses on wide gaps. Their differences between two substrates under one metal beat predicting none, though for electrons only narrowly without the gaps of over 5 eV, but those between two metals on one substrate didn't: they were 0.44 eV off against 0.38, though 70% of those measured at 0.2 eV or more had the right sign. The works were compared with those of 62 pairs, mostly from liquid drops on ceramics or glass and then raised by 28% (the median by which the solid metals' calculated surface energies exceed their liquids' measured surface tensions), and were 0.76 J/m² too high on average, most of all on nitrides, SiC and diamond, and their differences were worse than predicting none (1.04 against 0.54 J/m²). The dipole is unchecked. Where two metals' barriers were calculated to differ by 0.65 eV or more, the measured difference was typically a third of that, so a ranking of metals is the calculation's, and may not hold in real contacts. The 25 electron barriers that were calculated at 0.6 eV or less, with 1.5 eV or more for holes, were 0.5 eV too low on average. About a fifth of the library was added after this comparison: most of its magnets, ordered alloys and semimetals, every crystal of over 24 atoms, and those with Pr, Nd or a noble gas. Eleven electron barriers with those metals, seven of them Cr's, were then 0.77 eV off, or 0.43 without Cr on BN, which was 2.2 eV too low. Three more were stopped unfinished.", "properties": {"electron barrier": {"bar": "missed, with an error in a change of substrate of 0.63 eV, against a bar of 0.40 and 1.31 for predicting no change", "least_change_taken_as_resolved": "0.65 eV"}, "hole barrier": {"bar": "missed, with an error in a change of substrate of 0.80 eV, against a bar of 0.40 and 1.71 for predicting no change", "least_change_taken_as_resolved": "0.8 eV"}}, "failed": {"a barrier's change between two metals on one substrate": "an error of 0.44 eV, against a bar of 0.40 and 0.38 for predicting no change", "work of separation": "an error in a change of 1.04 J/m², against a bar of 0.45 and 0.54 for predicting no change"}}, "known_limit": "Against measurements of liquid metals on crystals with a gap, this method's works of separation did worse than predicting no change. They are those of ideal, clean faces, and can be many times the measured ones, above all on diamond, SiC and nitrides.", "warnings": ["Under this face, Ga₂AsP's ordered cell has planes with unlike shares of As and P, where a random alloy's are alike. So its bare levels and the values belong to this ordering and ending, and needn't be the alloy's.", "Ga₂AsP is a small ordered cell, which stands for a crystal whose mixed atoms are usually disordered. Its gap and band edges may differ from a random one's by a few tenths of an eV.", "Nothing tests how far the two crystals would react in time, or whether this interface could be grown. Other faces, endings or oxygen contents can give very different values."], "substrate": {"formula": "Ga2AsP", "space_group": "P-4m2", "lattice_lengths_A": [3.912, 3.912, 5.561], "face": "(100)", "cells_in_the_ending": 1, "outer_planes_before_relaxing": "GaP, GaAs at 2.0 Å", "on_the_relaxed_bare_face": "each element's outermost atom lies at a depth of 0.0 Å for P, 0.5 Å for Ga and 2.1 Å for As", "hse06_gap_eV": 1.76, "r2scan_rvv10_gap_without_spin_orbit_coupling_eV": 1.45, "spin_orbit_coupling_included": true, "bare_ionisation_energy_eV": 5.4, "bare_electron_affinity_eV": 3.64}, "film": {"formula": "CoAl", "space_group": "Pm-3m", "lattice_lengths_A": [2.817, 2.817, 2.817], "face": "(110)", "cells_in_the_ending": 1, "outer_planes_before_relaxing": "CoAl, CoAl at 2.0 Å", "on_the_relaxed_bare_face": "each element's outermost atom lies at a depth of 0.0 Å for Al and 0.2 Å for Co", "note": "The lattice lengths are the unstrained crystal's, and the bare levels the strained film's.", "bare_work_function_eV": 5.0}, "fit": "2 cells of CoAl(110) on 1 of Ga₂AsP(100), with [1-10] along [010], in 21.8 Å² and 48 atoms; the film is strained by −1.3% and −1.8% in the plane and +0.7% along its normal", "values": {"electron_barrier_eV": 0.6, "hole_barrier_eV": 1.16, "work_of_separation_J_per_m2": 2.16, "shortest_distance_across_A": 2.2, "interface_dipole_eV": 0.76}, "standard_errors": {}, "definitions": {"electron_barrier_eV": "The substrate's conduction edge less the Fermi level.", "hole_barrier_eV": "The Fermi level less the substrate's valence edge.", "work_of_separation_J_per_m2": "The energy to part the interface into two relaxed slabs, with the film still strained.", "shortest_distance_across_A": "The shortest distance between an atom of the substrate and one of the film.", "interface_dipole_eV": "How far joining raises the film's levels against the substrate's, from where a common vacuum level puts them."}, "search": ["the learned potential PET-MAD, with D3's dispersion, relaxed 32 placings of 2 pairs of endings, and has a work of separation of 2.25 J/m² for this one", "Ga₂AsP ends, before relaxing and in one cell of its face, in GaP, GaAs at 2.0 Å", "CoAl ends, before relaxing and in one cell of its face, in CoAl, CoAl at 2.0 Å", "Ga₂AsP's indices are on its ordered cell's axes, and its (100) is the (110) face of its parent zincblende"], "other_endings": ["in the same DFT with Ga₂AsP ending in GaAs, GaP at 2.0 Å, which ranks 0.27 J/m² behind: electron barrier 0.57 eV, hole barrier 1.19 eV, dipole +0.80 eV and work of separation 1.89 J/m², with a bare ionisation energy of 5.38 eV for Ga₂AsP and Co–As nearest across (its joined cell's furthest atom, of As, moved 0.22 Å)"], "bonding": "shortest distance across 2.20 Å (Co–P, the film's atom first); contacts within 1.17 times their covalent radii and 0.7 Å of both atoms' shortest: Co–P 9.2 per nm² at 2.20–2.36 Å, Co–Ga 4.6 per nm² at 2.54 Å, Al–P 4.6 per nm² at 2.56 Å, Al–Ga 9.2 per nm² at 2.64–2.65 Å", "structure": {"cell_A": [[3.912, 0.0, 0.0], [0.0, 5.561, 0.0], [0.0, 0.0, 48.0]], "symbols": "Ga As Ga P Ga As Ga P Ga As Ga P Ga As Ga P Ga As Ga P Ga As Ga P Co Al Co Al Co Al Co Al Co Al Co Al Co Al Co Al Co Al Co Al Co Al Co Al", "substrate_atoms": 24, "positions_from_the_learned_potential_A": [[1.96, 4.55, 7.8], [0.0, 0.17, 7.07], [0.01, 1.43, 9.19], [1.96, 2.78, 9.33], [1.96, 4.15, 11.28], [0.0, 0.04, 11.23], [0.0, 1.44, 13.21], [1.96, 2.78, 13.21], [1.96, 4.12, 15.17], [0.0, 0.0, 15.17], [0.0, 1.44, 17.12], [1.96, 2.78, 17.12], [1.96, 4.12, 19.08], [0.0, 0.0, 19.08], [0.0, 1.44, 21.04], [1.96, 2.78, 21.04], [1.96, 4.12, 22.99], [0.0, 0.0, 22.99], [3.9, 1.44, 24.92], [1.95, 2.77, 24.96], [1.97, 4.12, 26.9], [0.01, 5.55, 26.88], [3.78, 1.47, 28.74], [1.82, 2.99, 28.98], [0.14, 1.4, 40.75], [2.1, 2.79, 40.93], [2.1, 1.4, 38.81], [0.14, 2.79, 38.85], [0.14, 1.4, 36.84], [2.1, 2.79, 36.85], [2.1, 1.39, 34.85], [0.14, 2.79, 34.86], [0.15, 1.39, 32.87], [2.1, 2.78, 32.85], [2.16, 1.41, 30.72], [0.15, 2.83, 30.96], [0.14, 4.18, 40.75], [2.1, 0.01, 40.93], [2.1, 4.18, 38.81], [0.14, 0.01, 38.85], [0.14, 4.18, 36.84], [2.1, 0.01, 36.85], [2.1, 4.18, 34.86], [0.14, 0.01, 34.86], [0.14, 4.19, 32.9], [2.1, 0.01, 32.82], [2.1, 4.12, 30.86], [0.16, 5.51, 30.84]], "relaxed_positions_A": [[1.96, 4.55, 7.8], [0.0, 0.17, 7.07], [0.01, 1.43, 9.19], [1.96, 2.78, 9.33], [1.96, 4.15, 11.28], [0.0, 0.04, 11.23], [0.0, 1.44, 13.21], [1.96, 2.78, 13.21], [1.96, 4.12, 15.17], [0.0, 0.0, 15.17], [0.0, 1.44, 17.12], [1.96, 2.78, 17.12], [1.96, 4.12, 19.08], [0.0, 0.0, 19.08], [0.0, 1.44, 21.04], [1.96, 2.78, 21.04], [1.96, 4.12, 22.99], [0.0, 0.0, 22.99], [3.9, 1.44, 24.94], [1.94, 2.78, 24.95], [1.96, 4.11, 26.91], [-0.0, 5.55, 26.89], [3.73, 1.5, 28.73], [1.79, 2.99, 29.01], [0.16, 1.41, 40.8], [2.12, 2.8, 40.98], [2.12, 1.41, 38.85], [0.16, 2.8, 38.9], [0.16, 1.41, 36.88], [2.12, 2.8, 36.9], [2.12, 1.4, 34.87], [0.16, 2.8, 34.89], [0.17, 1.4, 32.88], [2.12, 2.79, 32.87], [2.17, 1.43, 30.74], [0.17, 2.84, 30.98], [0.16, 4.19, 40.8], [2.12, 0.02, 40.98], [2.12, 4.19, 38.85], [0.16, 0.02, 38.9], [0.16, 4.19, 36.88], [2.12, 0.02, 36.9], [2.12, 4.19, 34.87], [0.16, 0.02, 34.9], [0.16, 4.2, 32.91], [2.12, 0.02, 32.84], [2.12, 4.13, 30.86], [0.18, 5.52, 30.86]], "largest_force_eV_per_A": 0.013}, "run_times": ["structure search with the learned potential PET-MAD and D3 (48 atoms): 70 s on 16 vCPUs (AMD EPYC).", "r²SCAN+rVV10 potentials and edges of a bulk crystal in our DFT code (4 atoms): 7 s on 16 vCPUs (Intel Xeon).", "HSE06 band edges of a bulk crystal in our DFT code (4 atoms): 6 s on 16 vCPUs (AMD EPYC).", "r²SCAN+rVV10 relaxation of a slab in our DFT code, 5 runs (24 to 48 atoms): 22 to 203 s each on 16 vCPUs (AMD EPYC, Intel Xeon).", "r²SCAN+rVV10 single point of a slab in our DFT code, 5 runs (24 to 48 atoms): 27 to 204 s each on 16 vCPUs (Intel Xeon)."]}